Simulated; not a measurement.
{"material": "amorphous Sb₂₁Ge₈Si₆Se₆₅", "family": "chalcogenide glasses", "design": {"Ge": 8, "As": 0, "Sb": 21, "Si": 6, "Ga": 0, "chalcogens": {"Se": 100}}, "nominal_atomic_percent": {"Sb": 21, "Ge": 8, "Si": 6, "Se": 65.0}, "method": "One small cell of this glass. Two learned potentials were used, both NEPs fitted to r²SCAN-D3. The second is the first, fitted further with 1,739 structures of Sb with S, Se or Te. The second quenched this cell from the melt, at the density of its own larger glasses. The first's quench, which is also among the runs, only gave the glass's own record its density. r²SCAN-D3 in the DFT code relaxed the atoms without spin, with the volume held, and HSE06 was run on the result. A gap lies between a cell's highest filled and lowest empty levels at Γ. The gap without tail states leaves about four orbitals per hundred atoms out of each band. The formation energy is from the elements' crystals, with no correction. The quench is many orders of magnitude faster than any real melt's, and the glass has no hydrogen or pores, so a deposited film may be denser or lighter. This composition may crystallise or unmix when it is really melted. The potentials' structures are approximate, which can leave the gaps a little too narrow, and the second's haven't been compared with measurements.", "check_against_measurements": "None of these values has been checked against measurements.", "atoms_in_the_cell": {"Ge": 6, "Sb": 16, "Se": 50, "Si": 5}, "shows_crystalline_order": false, "formation_energy_ev_per_atom": -0.225, "r2scan_gap_ev": null, "r2scan_gap_without_tail_states_ev": 1.807, "hse06_gap_ev": null, "hse06_gap_without_tail_states_ev": 2.275, "relaxation": {"converged": true, "largest_force_left_ev_per_angstrom": 0.049}, "structure_from_the_learned_potential": {"cubic_cell_side_angstrom": 13.433, "positions_angstrom": {"Ge": [[6.444, 0.002, 11.522], [5.15, 7.401, 12.951], [7.332, 9.712, 0.152], [8.351, 1.539, 8.124], [9.902, 13.343, 11.09], [0.143, 1.507, 2.747]], "Sb": [[0.666, 2.617, 10.329], [2.467, 12.907, 12.028], [3.836, 4.396, 12.894], [5.329, 11.0, 5.368], [5.678, 5.911, 7.852], [11.314, 12.957, 3.799], [3.096, 4.116, 3.234], [2.641, 8.276, 7.149], [7.782, 3.491, 4.794], [13.302, 9.158, 2.255], [10.263, 7.235, 0.677], [12.466, 8.167, 8.114], [8.659, 6.557, 10.29], [3.063, 1.15, 5.571], [9.266, 8.723, 6.345], [3.384, 8.843, 2.958]], "Se": [[6.659, 7.624, 1.321], [1.454, 1.813, 12.658], [10.659, 6.363, 8.481], [5.149, 4.015, 1.683], [10.773, 2.127, 10.939], [5.849, 5.527, 11.674], [5.434, 0.132, 5.602], [12.776, 13.163, 8.241], [9.557, 0.986, 2.555], [2.586, 1.475, 2.82], [4.771, 13.18, 13.181], [10.463, 4.988, 12.725], [4.102, 10.276, 8.293], [0.835, 11.862, 6.915], [3.064, 7.279, 9.599], [2.845, 10.754, 4.686], [6.604, 11.952, 9.68], [2.945, 6.743, 0.143], [4.2, 3.504, 5.507], [12.611, 3.334, 1.575], [8.859, 1.36, 5.851], [9.622, 10.359, 1.776], [1.269, 7.528, 3.751], [7.98, 5.119, 6.812], [4.664, 7.291, 5.87], [2.02, 10.103, 1.145], [8.364, 13.117, 12.873], [0.216, 5.143, 10.881], [5.286, 9.509, 11.995], [2.952, 3.504, 9.328], [12.906, 12.922, 1.735], [9.79, 3.182, 9.085], [12.801, 7.581, 0.26], [6.939, 7.973, 8.892], [10.086, 4.477, 4.001], [8.964, 3.745, 0.608], [0.947, 5.783, 7.118], [8.112, 7.904, 4.125], [6.071, 2.086, 8.495], [6.408, 2.294, 10.815], [10.876, 10.093, 9.007], [11.813, 12.147, 11.818], [9.308, 8.551, 12.004], [12.704, 1.417, 4.92], [8.804, 12.687, 8.977], [11.735, 8.553, 5.621], [8.767, 11.157, 5.42], [3.027, 0.056, 9.53], [6.179, 11.024, 2.805], [0.989, 10.327, 10.18]], "Si": [[10.441, 3.067, 2.255], [2.252, 11.516, 8.675], [12.5, 11.49, 9.755], [8.164, 10.085, 3.464], [1.765, 5.47, 9.196]]}}, "structure_relaxed_by_dft": {"cubic_cell_side_angstrom": 13.433, "positions_angstrom": {"Ge": [[6.354, 0.001, 11.533], [5.18, 7.298, 12.822], [7.124, 9.737, 0.108], [8.098, 1.656, 7.959], [9.854, 0.258, 11.148], [13.412, 1.353, 2.8]], "Sb": [[0.844, 2.215, 10.352], [2.481, 12.703, 12.312], [3.93, 4.269, 12.453], [5.35, 11.599, 5.511], [5.884, 5.969, 8.051], [11.023, 12.765, 3.769], [2.767, 4.054, 2.578], [2.633, 8.03, 7.138], [7.956, 3.57, 4.685], [0.258, 9.208, 2.436], [10.234, 7.601, 0.861], [12.624, 8.029, 8.041], [8.876, 6.801, 10.577], [2.642, 1.55, 5.444], [9.376, 8.477, 6.399], [3.744, 9.034, 3.083]], "Se": [[6.601, 7.548, 1.24], [1.797, 1.734, 12.767], [10.97, 6.317, 9.099], [5.005, 3.755, 1.397], [10.787, 2.275, 10.442], [6.072, 5.458, 11.558], [5.15, 0.796, 5.368], [12.782, 13.144, 8.3], [9.419, 1.041, 2.485], [2.401, 1.345, 2.733], [4.905, 12.866, 13.284], [10.653, 5.329, 13.02], [3.932, 10.096, 8.33], [0.9, 11.876, 7.005], [2.993, 6.92, 9.489], [2.959, 11.045, 4.634], [6.769, 11.88, 9.71], [2.955, 6.571, 13.236], [3.491, 3.991, 5.083], [12.59, 3.123, 1.41], [8.7, 1.246, 5.742], [9.919, 10.681, 2.271], [1.778, 7.408, 3.674], [8.159, 5.14, 6.768], [4.89, 7.322, 6.039], [2.355, 9.894, 1.049], [8.303, 13.365, 12.867], [0.415, 4.723, 10.955], [5.272, 9.423, 11.897], [2.731, 3.161, 8.777], [12.822, 12.686, 1.893], [9.317, 3.49, 8.884], [12.748, 8.05, 0.32], [7.162, 8.033, 8.956], [10.311, 4.409, 4.035], [9.087, 3.816, 0.476], [0.471, 5.612, 7.154], [8.073, 8.028, 4.176], [5.769, 1.745, 8.369], [6.202, 2.205, 10.661], [10.798, 9.98, 9.004], [11.733, 12.394, 11.772], [9.362, 8.902, 12.129], [12.695, 1.435, 4.971], [8.782, 12.886, 9.032], [11.832, 8.232, 5.574], [8.91, 11.044, 5.904], [3.049, 13.223, 9.818], [6.438, 11.371, 3.126], [0.785, 10.284, 10.372]], "Si": [[10.434, 3.059, 2.198], [2.155, 11.331, 8.86], [12.297, 11.424, 9.757], [8.329, 10.27, 3.83], [1.593, 5.161, 9.036]]}}, "notes_on_the_results": {"why_null": "Values of r2scan_gap_ev and hse06_gap_ev that aren't known to be sound are left out."}, "run_times": ["the first learned potential's quench at 0.5 K/ps in LAMMPS, 4 melts to a run, 4 runs (400 atoms): 7,289 to 7,373 s each on 4 vCPUs (AMD EPYC).", "the second learned potential's quench at 0.5 K/ps in LAMMPS, 16 melts to a run: 10,213 s on 16 vCPUs (AMD EPYC).", "the second learned potential's quench of small cells in LAMMPS, 6 cells to a run: 170 s on 8 vCPUs (AMD EPYC).", "r²SCAN-D3 relaxation of the atoms in the DFT code, 6 cells to a run: 665 s on 16 vCPUs (Intel Xeon).", "HSE06 single point, 6 cells to a run: 226 s on 16 vCPUs (Intel Xeon).", "r²SCAN-D3 single point, 6 cells to a run: 57 s on 16 vCPUs (AMD EPYC)."]}